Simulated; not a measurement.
{"formula": "Y8Sn5P", "space_group": "I-4", "property": "plasma frequency and Fermi velocity", "method": {"name": "r²SCAN", "program": "The DFT code and BoltzTraP2 26.3.1", "known_error": "In our tests on 28 metals, its plasma frequencies missed the measured ones by 13% in the median and were mostly too high, most of all in the magnets Fe and FeSn, at 1.7 and 2.6 times the measured."}, "notes": ["BoltzTraP2 interpolated the bands from 75 irreducible k-points. The sums over the Fermi surface are at 300 K, without spin–orbit coupling. The plasma frequency is Drude's, unscreened. All electrons are taken to have one mean free path λ, which isn't calculated. Correlations that make electrons heavier are left out.", "These are the figures of the magnetic order that is given, and can change much with that order."], "caution": "The crystal's structure or ground state is in some doubt; see the notes after the results.", "values": {"plasma_frequency_eV": 1.33, "rms_fermi_velocity_1e5_m_per_s": 1.74, "resistivity_times_mean_free_path_1e-16_ohm_m2": 52.0, "lowest_plasma_frequency_eV": 1.21, "highest_plasma_frequency_eV": 1.39, "resistivity_times_mean_free_path_along_best_axis_1e-16_ohm_m2": 47.7, "resistivity_times_mean_free_path_along_worst_axis_1e-16_ohm_m2": 63.5, "spin_polarisation_of_current_percent": 71}, "structure": {"cell": {"a": 9.123, "c": 9.291}, "sites": [["Y", "8g", 0.0726, 0.3213, 0.9461], ["Y", "8g", 0.0667, 0.1958, 0.3011], ["Sn", "2a", 0, 0, 0], ["Sn", "8g", 0.1218, 0.249, 0.625], ["P", "2c", 0, 0.5, 0.25]], "relaxed_in": "r²SCAN", "starting_structure": "a guess, made by putting other elements into a known structure and scaling its cell"}, "ground_state": {"method": "r²SCAN", "program": "dft", "energy_above_hull_meV_per_atom": 77, "magnetic_order": "ferromagnetic", "kind_of_order_is_decided_in_this_method": false}, "notes_on_the_results": {"notes": ["The plasma frequency is 1.39 eV in the ab plane and 1.21 along c, with a root mean square of 1.33.", "The resistivity times λ is 47.7 × 10⁻¹⁶ Ω m² in the ab plane and 63.5 along c, with a harmonic mean of 52.0.", "The mean plasma frequency is 1.23 eV for the majority spin and 0.51 eV for the minority spin, which add in squares. In these sums the two spins have 0.49 and 0.13 states per eV and atom, with root-mean-square velocities of 1.81 and 1.44 × 10⁵ m/s. With one relaxation time, the current's spin polarisation is 71%, in favour of the majority spin.", "The remaining notes are on the crystal's structure and ground state.", "The magnetic order is undecided, since no order with opposed spins was tried. DFT often gives a metal weak moments that the real one lacks, so this one's may not be real."]}, "run_times": {"this_property": ["r²SCAN single point with band energies, 3 runs (14 atoms, 256 k-points, spin-polarised): from 43 s (bands at 32 k-points) to 2.3 min (bands at 320 k-points) on 16 vCPUs (AMD EPYC), summing to 4.2 min.", "BoltzTraP2, band interpolation and Boltzmann transport, 2 runs (14 atoms, 18 bands): 5 s (32 irreducible k-points) and 6 s (75 irreducible k-points) on 4 vCPUs (AMD EPYC).", "Together these used 67 vCPU-minutes."]}}